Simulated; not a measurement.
{"property": "how strain changes a point defect's energies", "host": "3C-SiC", "formula": "SiC", "defect": "B on a site of C paired with P on a site of Si", "symbol": "B_C–P_Si", "method": "Plane-wave PAW DFT, in a supercell of 256 sites with one k-point away from Γ, Gaussian smearing of 0.01 eV and no symmetry, at 0 K and without vibrations, dispersion or spin–orbit coupling. Each charge starts from its own lowest site, structure and spin, which a search of many sites, rebonded shapes and random moves had found in r²SCAN and HSE06, without strain and with an older build. HSE06 relaxed the atoms to 0.005 eV/Å without strain, and to 0.01 at each strain of the series. DD-r²SCAN and r²SCAN each moved the atoms again, without strain. Each method has its own lattice and elastic constants, and its cutoff's middle is 390 eV in HSE06, 450 eV in DD-r²SCAN and 450 eV in r²SCAN. DD-r²SCAN is a dielectric-dependent global hybrid on r²SCAN, whose 15.3% of exact exchange is the inverse of r²SCAN's optical permittivity. G₀W₀ gives only the slope of the host's gap, on r²SCAN's orbitals and lattice and among 6×6×6 k-points. Each relaxed cell was searched for lower electronic states, with an open shell's net spin held. A strained one starts from the unstrained structure and magnetic order, so another form may come lower under strain. Dipoles come from the stress less the perfect supercell's, averaged over the defect's own symmetry. Charged formation energies have Kumagai and Oba's correction, with r²SCAN's static permittivity and its slope in the strain. Their dipoles take the band edge's own slope, in place of the program's estimated offset.", "known_error": "Against measurements, and as a share of their mean size, HSE06 missed the volumes of 12 dopants in Si, Ge, GaAs and diamond by 20% on average, the pressure shifts of 16 levels in Si, Ge, GaAs and InP by 19%, and the traceless dipoles of 6 defects in Si and diamond by 26%, with every clear sign right. Most of those levels' shifts are largely the band's own. No other host was checked, and so no oxide or nitride.", "definitions": "Strain and stress are positive in tension. The conventional cell's a lies along x and its b in the plane of x and y, and tensors are listed as xx, yy, zz, yz, xz and xy. The elastic dipole is minus the formation energy's slope in the strain, with the atoms' chemical potentials fixed. The relaxation volume is that energy's slope in the pressure, where 1 Å³ is 6.24 meV/GPa. It's the crystal's change of volume at a fixed number of sites. An atom's listed neighbours are only its nearest, and may leave out bonds that are over about a tenth longer. A charged defect's values depend on where its electrons go, and have the Fermi level tied to the valence band's top unless they name the conduction band. Where a strain splits either edge, dipoles and slopes take its mean, while the series takes the highest valence state and the lowest conduction one. Under biaxial strain the crystal is a film on the named plane with a free face, and under uniaxial stress a bar along the named direction with free sides, both by linear elasticity. Slopes are for the printed orientation under each equivalent plane or direction. The series takes at each sign the one that lowers the energy most, as if the defect could turn. Each charge is oriented and turned by itself, so the difference of two charges' printed slopes needn't be a level's.", "notes": [], "host_crystal": {"space_group": "F-43m", "a_b_c_Å": {"HSE06": [4.349, 4.349, 4.349], "DD-r²SCAN": [4.344, 4.344, 4.344], "r²SCAN": [4.357, 4.357, 4.357]}, "volume_per_atom_Å3": {"HSE06": 10.28, "DD-r²SCAN": 10.25, "r²SCAN": 10.34}, "bulk_modulus_GPa": {"HSE06": 232, "DD-r²SCAN": 235, "r²SCAN": 226}, "elastic_constants_in_HSE06_GPa": {"C11": 416, "C12": 140, "C44": 259}, "band_gap_eV": {"HSE06": 2.22, "DD-r²SCAN": 2.6, "r²SCAN": 1.72}, "gap_under_pressure_meV_per_GPa": {"HSE06": -2.6, "DD-r²SCAN": -1.9, "r²SCAN": -2.8, "G₀W₀": -0.7}, "dipole_to_add_per_unit_charge_for_the_conduction_band_in_HSE06_eV": [-0.6, -0.6, -0.6, 0.0, 0.0, 0.0]}, "states": [{"charge": 1, "net_spin_μB": 1, "structure_in_HSE06": {"point_group_within_0.04_Å": "m", "in_words": "One B has 1 P at 1.86 Å and 3 Si at 1.95 to 2.02 Å, and lies on a site of C, which in the perfect crystal has 4 neighbours at a mean 1.88 Å. One P has 3 C at 1.82 Å and 1 B at 1.86 Å, and lies on a site of Si, which in the perfect crystal has 4 neighbours at a mean 1.88 Å. The largest moments, in μB, are 0.24 on B and 0.10 on Si.", "nearest_atoms_Å": ["B -0.52 0.55 -0.54", "P 0.52 -0.55 0.54", "C -0.56 -1.59 1.58", "C 1.56 -1.59 -0.53", "C 1.56 0.53 1.58", "Si 0.53 1.70 -1.71", "Si -1.78 1.68 0.54", "Si -1.78 -0.54 -1.69"]}, "Bader_charges_and_volumes_in_HSE06": "B -1.37 e and 13.2 Å³; P +1.50 e and 9.3 Å³; the perfect host's C -2.86 e and 16.3 Å³; the perfect host's Si +2.86 e and 4.3 Å³", "elastic_dipole_eV": {"HSE06": [5.9, 1.8, 1.8, -4.6, 0.3, -0.3], "DD-r²SCAN": [6.2, 1.9, 1.9, -4.6, 0.3, -0.3], "r²SCAN": [5.8, 2.2, 2.2, -4.4, 0.3, -0.3]}, "relaxation_volume_Å3": {"HSE06": 2.2, "DD-r²SCAN": 2.3, "r²SCAN": 2.4}, "relaxation_volume_with_the_Fermi_level_at_the_conduction_band_Å3": {"HSE06": 1.8, "DD-r²SCAN": 2.0, "r²SCAN": 2.0}, "slopes_of_the_formation_energy": {"meV_per_%_of_biaxial_strain": {"(0 0 1), (0 1 0)": {"HSE06": -65, "DD-r²SCAN": -68, "r²SCAN": -66}, "(1 0 0)": {"HSE06": 4, "DD-r²SCAN": 2, "r²SCAN": -6}}, "meV_per_%_of_strain_under_uniaxial_stress": {"[1 1 0], [1 0 -1]": {"HSE06": -32, "DD-r²SCAN": -33, "r²SCAN": -33}, "[1 -1 0], [1 0 1]": {"HSE06": -37, "DD-r²SCAN": -39, "r²SCAN": -38}, "[0 1 1]": {"HSE06": 46, "DD-r²SCAN": 45, "r²SCAN": 38}, "[0 1 -1]": {"HSE06": -41, "DD-r²SCAN": -43, "r²SCAN": -44}}}}, {"charge": 0, "net_spin_μB": 0, "structure_in_HSE06": {"point_group_within_0.04_Å": "3m", "in_words": "One B has 1 P at 1.84 Å and 3 Si at 1.94 Å, and lies on a site of C, which in the perfect crystal has 4 neighbours at a mean 1.88 Å. One P has 3 C at 1.83 Å and 1 B at 1.84 Å, and lies on a site of Si, which in the perfect crystal has 4 neighbours at a mean 1.88 Å.", "nearest_atoms_Å": ["P 0.53 0.53 -0.53", "B -0.53 -0.53 0.53", "C -0.52 1.59 -1.59", "C 1.59 -0.52 -1.59", "C 1.59 1.59 0.52", "Si 0.55 -1.67 1.67", "Si -1.67 -1.67 -0.55", "Si -1.67 0.55 1.67"]}, "Bader_charges_and_volumes_in_HSE06": "B -1.72 e and 13.7 Å³; P +1.47 e and 9.3 Å³", "elastic_dipole_eV": {"HSE06": [3.4, 3.4, 3.4, -0.1, -0.1, 0.1], "DD-r²SCAN": [3.6, 3.6, 3.6, -0.1, -0.1, 0.1], "r²SCAN": [3.6, 3.6, 3.6, -0.1, -0.1, 0.1]}, "relaxation_volume_Å3": {"HSE06": 2.4, "DD-r²SCAN": 2.5, "r²SCAN": 2.5}, "slopes_of_the_formation_energy": {"meV_per_%_of_biaxial_strain": {"(0 0 1), (0 1 0), (1 0 0)": {"HSE06": -46, "DD-r²SCAN": -49, "r²SCAN": -48}}, "meV_per_%_of_strain_under_uniaxial_stress": {"[1 1 0], [1 0 -1], [0 1 -1]": {"HSE06": -25, "DD-r²SCAN": -27, "r²SCAN": -26}, "[1 -1 0], [0 1 1], [1 0 1]": {"HSE06": -23, "DD-r²SCAN": -25, "r²SCAN": -25}}}}], "levels": [{"transition": "(+1/0)", "notes": ["In r²SCAN it lies outside the gap."], "above_the_valence_band_eV": {"HSE06": 0.19, "DD-r²SCAN": 0.34, "r²SCAN": -0.04}, "growth_of_its_distance_from_the_valence_band_meV_per_GPa": {"HSE06": 1, "DD-r²SCAN": 1, "r²SCAN": 1}, "growth_of_its_distance_from_the_conduction_band_meV_per_GPa": {"HSE06": -4, "DD-r²SCAN": -3, "r²SCAN": -3}}], "agreement_of_the_methods": "Each of the defect's volumes and slopes has 3 methods. Of the 11 that aren't close to zero, they agree on every sign, and their range is a median 6% of the largest size.", "series_in_HSE06": {"hydrostatic_pressure": {"volume_change_%": [-1.5, 0.0, 1.5], "pressure_GPa": [3.59, 0.0, -3.38], "band_gap_eV": [2.214, 2.224, 2.232], "charge_+1": {"change_in_formation_energy_meV": [48, 0, -48], "the_same_at_the_conduction_band_meV": [38, 0, -40], "mean_distance_from_B_to_its_1_nearest_P_Å": [1.853, 1.862, 1.871], "mean_distance_from_P_to_its_3_nearest_C_Å": [1.815, 1.824, 1.833]}, "charge_0": {"change_in_formation_energy_meV": [52, 0, -52], "mean_distance_from_B_to_its_1_nearest_P_Å": [1.835, 1.845, 1.855], "mean_distance_from_P_to_its_3_nearest_C_Å": [1.824, 1.834, 1.843]}, "(+1/0)_above_the_valence_band_eV": [0.191, 0.187, 0.183]}, "biaxial_strain_on_(0 0 1)_unless_another_is_named": {"strain_%": [-2.0, -1.0, 0.0, 1.0, 2.0], "stress_GPa": [-9.89, -4.78, 0.0, 4.47, 8.65], "volume_change_per_unit_strain": 1.33, "band_gap_eV": [2.02, 2.123, 2.224, 2.052, 1.89], "rise_of_the_valence_top_beyond_its_mean_slope_meV": [89, 42, 0, 77, 153], "what_spin–orbit_coupling_would_add_to_that_rise_meV": [-1, -1, 0, -5, -6], "charge_+1": {"plane": ["(1 0 0)", "(1 0 0)", null, "(0 0 1)", "(0 0 1)"], "change_in_formation_energy_meV": [62, 33, 0, -4, -14], "the_same_at_the_conduction_band_meV": [-141, -67, 0, -175, -348], "mean_distance_from_B_to_its_1_nearest_P_Å": [1.846, 1.854, 1.862, 1.871, 1.88], "mean_distance_from_P_to_its_3_nearest_C_Å": [1.808, 1.816, 1.824, 1.832, 1.84]}, "charge_0": {"change_in_formation_energy_meV": [92, 46, 0, -46, -90], "mean_distance_from_B_to_its_1_nearest_P_Å": [1.827, 1.836, 1.845, 1.854, 1.863], "mean_distance_from_P_to_its_3_nearest_C_Å": [1.817, 1.825, 1.834, 1.842, 1.85]}, "(+1/0)_above_the_valence_band_eV": [0.217, 0.199, 0.187, 0.145, 0.111]}, "uniaxial_stress_along_[1 1 0]_unless_another_is_named": {"strain_%": [-1.0, 0.0, 1.0], "stress_GPa": [-5.02, 0.0, 4.76], "volume_change_per_unit_strain": 0.7, "band_gap_eV": [2.122, 2.224, 2.128], "rise_of_the_valence_top_beyond_its_mean_slope_meV": [70, 0, 40], "what_spin–orbit_coupling_would_add_to_that_rise_meV": [-6, 0, -4], "charge_+1": {"direction": ["[0 1 1]", null, "[0 1 -1]"], "change_in_formation_energy_meV": [19, 0, 0], "the_same_at_the_conduction_band_meV": [-83, 0, -96], "mean_distance_from_B_to_its_1_nearest_P_Å": [1.861, 1.862, 1.87], "mean_distance_from_P_to_its_3_nearest_C_Å": [1.818, 1.824, 1.827]}, "charge_0": {"direction": ["[1 -1 0]", null, "[1 1 0]"], "change_in_formation_energy_meV": [23, 0, -25], "mean_distance_from_B_to_its_1_nearest_P_Å": [1.843, 1.845, 1.853], "mean_distance_from_P_to_its_3_nearest_C_Å": [1.828, 1.834, 1.836]}, "(+1/0)_above_the_valence_band_eV": [0.191, 0.187, 0.162]}}, "run_times": ["HSE06 relaxation and search for lower states of the perfect supercell, in the DFT code (256 atoms): 32 s on one H200.", "HSE06 relaxation and search for lower states, in the DFT code, 2 runs (256 atoms): 33 to 45 s each on one H100.", "HSE06 relaxations and searches for lower states under strain of the perfect supercell, in the DFT code, 6 runs (256 atoms): 38 to 83 s each on one H200.", "HSE06 relaxations and searches for lower states under strain, in the DFT code, 2 runs (256 atoms): 158 to 191 s each on one H100.", "HSE06 relaxations and searches for lower states under strain of the perfect supercell, in the DFT code (256 atoms): 48 s on one H100.", "DD-r²SCAN relaxation and search for lower states of the perfect supercell, in the DFT code (256 atoms): 35 s on one H200.", "DD-r²SCAN relaxation and search for lower states, in the DFT code, 2 runs (256 atoms): 37 to 42 s each on one H100.", "r²SCAN relaxation and search for lower states of the perfect supercell, in the DFT code (256 atoms): 128 s on 8 vCPUs (AMD EPYC).", "r²SCAN relaxation and search for lower states, in the DFT code, 2 runs (256 atoms): 155 to 301 s each on 8 vCPUs (AMD EPYC 9755, Intel Xeon)."]}